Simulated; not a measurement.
{"series": "Paramagnetic Tc on a site of a group-IV crystal, at the charge +1, with S = 1", "what_changes": "the host or the site, and with them perhaps the atom that holds the spin", "about": "These values are gathered from the members' own records, and the series may have further members that aren't given here. A pair of members is compared in the methods that have both. The methods disagree on it if two put it in opposite orders, each by more than any stated margin, and it's otherwise too close to tell if one is within that margin. Signs are counted likewise. A percentage is null where the mean size is within the margin. Agreement between methods doesn't show that they're right.", "quantities": [{"quantity": "the isotropic hyperfine coupling of ⁹⁹Tc, in MHz", "methods_and_checks": ["These are calculated by DFT in VASP, in HSE06, a dielectric-dependent PBE0, r²SCAN and PBEsol, all at HSE06's static structure, with no spin–orbit coupling. Even in the hybrids, a small isotropic part can be off by tens of per cent or more for that reason, as each record's tests on radicals show. Each cell has one k-point. For the same spin density a coupling goes as 1/S. Against measured couplings, HSE06's median error in size was 7% for nuclei other than transition-metal guests' own, which passed our check, and 39% for those, which missed it: d³ and d⁵ ions were too small, and the d⁷ and d⁸ ions of Co, Ni and Cu too large."], "members": [{"member": "Tc_C(+1) in diamond", "HSE06": -193.0, "DD-PBE0": -189.0, "r²SCAN": -202.0, "PBEsol": -117.0}, {"member": "Tc_Si(+1) in 4H-SiC", "note": "on the quasi-cubic site of Si", "HSE06": -223.0, "DD-PBE0": -210.0, "r²SCAN": -216.0, "PBEsol": -141.0}, {"member": "Tc_Si(+1) in silicon", "note": "no value for PBEsol, whose state differs from HSE06's; perhaps not the lowest state", "HSE06": -154.0, "DD-PBE0": -122.0, "r²SCAN": -131.0}], "agreement": {"margin": 1.0, "all methods": {"on_each_member's_sign": {"agree": 3, "disagree": 0}, "on_each_pair's_order": {"agree": 3, "disagree": 0}}, "DD-PBE0 against HSE06": {"on_each_member's_sign": {"agree": 3, "disagree": 0}, "on_each_pair's_order": {"agree": 3, "disagree": 0}, "mean_difference": 16.3, "mean_absolute_difference_as_percent_of_the_mean_size": 8.6, "mean_absolute_difference_in_changes_between_members_as_percent_of_their_mean_size": 40.6}, "r²SCAN against HSE06": {"on_each_member's_sign": {"agree": 3, "disagree": 0}, "on_each_pair's_order": {"agree": 3, "disagree": 0}, "mean_difference": 7.0, "mean_absolute_difference_as_percent_of_the_mean_size": 6.8, "mean_absolute_difference_in_changes_between_members_as_percent_of_their_mean_size": 46.4}, "PBEsol against HSE06": {"on_each_member's_sign": {"agree": 2, "disagree": 0}, "on_each_pair's_order": {"agree": 1, "disagree": 0}, "mean_difference": 79.0, "mean_absolute_difference_as_percent_of_the_mean_size": 38.0, "mean_absolute_difference_in_changes_between_members_as_percent_of_their_mean_size": 20.0}}}, {"quantity": "the net spin in the space that is nearer to the guest than to any other atom, in electrons", "methods_and_checks": ["These are calculated by DFT in VASP, in HSE06, a dielectric-dependent PBE0, r²SCAN and PBEsol, all at HSE06's static structure, with no spin–orbit coupling. Even in the hybrids, a small isotropic part can be off by tens of per cent or more for that reason, as each record's tests on radicals show. Each cell has one k-point. For the same spin density a coupling goes as 1/S. Against measured couplings, HSE06's median error in size was 7% for nuclei other than transition-metal guests' own, which passed our check, and 39% for those, which missed it: d³ and d⁵ ions were too small, and the d⁷ and d⁸ ions of Co, Ni and Cu too large."], "members": [{"member": "Tc_C(+1) in diamond", "HSE06": 1.58, "DD-PBE0": 1.55, "r²SCAN": 1.528, "PBEsol": 1.442}, {"member": "Tc_Si(+1) in 4H-SiC", "note": "on the quasi-cubic site of Si", "HSE06": 1.572, "DD-PBE0": 1.505, "r²SCAN": 1.496, "PBEsol": 1.352}, {"member": "Tc_Si(+1) in silicon", "note": "no value for PBEsol, whose state differs from HSE06's; perhaps not the lowest state", "HSE06": 1.937, "DD-PBE0": 1.692, "r²SCAN": 1.746}], "agreement": {"margin": 0.02, "all methods": {"on_each_member's_sign": {"agree": 3, "disagree": 0}, "on_each_pair's_order": {"agree": 2, "disagree": 0, "too_close_to_tell": 1}}, "DD-PBE0 against HSE06": {"on_each_member's_sign": {"agree": 3, "disagree": 0}, "on_each_pair's_order": {"agree": 2, "disagree": 0, "too_close_to_tell": 1}, "mean_difference": -0.114, "mean_absolute_difference_as_percent_of_the_mean_size": 6.7, "mean_absolute_difference_in_changes_between_members_as_percent_of_their_mean_size": 58.9}, "r²SCAN against HSE06": {"on_each_member's_sign": {"agree": 3, "disagree": 0}, "on_each_pair's_order": {"agree": 2, "disagree": 0, "too_close_to_tell": 1}, "mean_difference": -0.106, "mean_absolute_difference_as_percent_of_the_mean_size": 6.3, "mean_absolute_difference_in_changes_between_members_as_percent_of_their_mean_size": 38.1}, "PBEsol against HSE06": {"on_each_member's_sign": {"agree": 2, "disagree": 0}, "on_each_pair's_order": {"agree": 0, "disagree": 0, "too_close_to_tell": 1}, "mean_difference": -0.179, "mean_absolute_difference_as_percent_of_the_mean_size": 11.4, "mean_absolute_difference_in_changes_between_members_as_percent_of_their_mean_size": null}}}]}